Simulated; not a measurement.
{"material": "F-43m BAs(110) on Amm2 BaTiO₃(010)", "family": "junctions of semiconductors and insulators", "design": {"substrate": "BaTiO3 Amm2", "film": "BAs", "fit": 1}, "method": "One abrupt interface between two stoichiometric slabs in vacuum, at 0 K, with the film strained to the substrate. Indices are on the axes of each space group's standard setting. Each crystal was relaxed beforehand in r²SCAN+rVV10 in VASP. The learned potential PET-MAD ranked its faces and endings, and with D3 chose the arrangement, and but for magnetic metals and some other magnets set the film's thinning and inner displacements and each slab's far face, which DFT holds as they are. r²SCAN+rVV10 in our DFT code (PAW, 480 eV, dipole correction) relaxed up to 6 Å on each side of the interface, and the same atoms of each slab alone, for up to three pairs of endings. The values are those of the pair with the highest work of separation less the cost of its two cuts, which is the potential's less what the bare slabs gain in DFT. Band edges are those of the unstrained bulk crystals in HSE06, plus any spin–orbit shift from r²SCAN in VASP, lined up by the atoms' potentials in each slab's middle, and followed to the interface along any field there.", "check_against_measurements": {"summary": "The valence offsets were compared with published measurements on 103 pairs, whatever face was measured, and the conduction offsets on 40, many of them derived from measured gaps. They were 0.91 and 0.93 eV off (root mean square). Half of the valence offsets were within 0.38 eV, but 19 missed by over 1 eV, and the worst by 3.9 eV. Sorted afterwards, those with a face that is said to be made neutral by a partly filled plane, or with a warning of a field, did no better than predicting no change, and those with a gap of over 6 eV were about 1.2 eV off. The work and the dipole are unchecked. About a fifth of the library was added after this comparison: most of its magnets, ordered alloys and semimetals, every crystal of over 24 atoms, and those with Pr, Nd or a noble gas.", "properties": {"valence offset": {"bar": "missed, with a mean error in a change of 0.92 eV, against a bar of 0.35 and 1.76 for predicting no change", "least_change_taken_as_resolved": "0.95 eV"}, "conduction offset": {"bar": "missed, with a mean error in a change of 0.70 eV, against a bar of 0.35 and 1.42 for predicting no change", "least_change_taken_as_resolved": "0.95 eV"}}}, "known_limit": "Our DFT code often warns that a k-mesh, which is shifted off Γ, lacks the crystal's symmetry. For 107 bulk crystals with that warning, the HSE06 gaps were within 0.1 eV of VASP's. Its effect on the slabs is untested.", "warnings": ["Nothing tests how far the two crystals would react in time, or whether this interface could be grown. Other faces, endings or oxygen contents can give very different values."], "caution": "Some of these results are doubtful; see the notes after them.", "substrate": {"formula": "BaTiO3", "space_group": "Amm2", "lattice_lengths_A": [3.972, 5.668, 5.683], "face": "(010)", "cells_in_the_ending": 1, "outer_planes_before_relaxing": "O, BaTiO at 1.4 Å, O₂ at 2.8 Å (the cut goes through a plane of O₂, and leaves it partly filled, with O)", "on_the_relaxed_bare_face": "each element's outermost atom lies at a depth of 0.0 Å for O, 1.1 Å for Ba and 1.2 Å for Ti", "hse06_gap_eV": 3.52, "r2scan_rvv10_gap_without_spin_orbit_coupling_eV": 2.44, "spin_orbit_coupling_included": true, "bare_ionisation_energy_eV": 6.99, "bare_electron_affinity_eV": 3.48}, "film": {"formula": "BAs", "space_group": "F-43m", "lattice_lengths_A": [4.78, 4.78, 4.78], "face": "(110)", "cells_in_the_ending": 1, "outer_planes_before_relaxing": "BAs, BAs at 1.7 Å", "on_the_relaxed_bare_face": "each element's outermost atom lies at a depth of 0.0 Å for As and 0.6 Å for B", "note": "The lattice lengths are the unstrained crystal's, and the bare levels the strained film's.", "hse06_gap_eV": 1.75, "r2scan_rvv10_gap_without_spin_orbit_coupling_eV": 1.34, "spin_orbit_coupling_included": true, "bare_ionisation_energy_eV": 5.21, "bare_electron_affinity_eV": 3.45}, "fit": "3 cells of BAs(110) on 2 of BaTiO₃(010), with [1-1-2] along [001], in 45.1 Å² and 154 atoms; the film is strained by −2.9% and −4.1% in the plane and +1.2% along its normal", "values": {"valence_offset_eV": 3.15, "conduction_offset_eV": 1.38, "work_of_separation_J_per_m2": 1.48, "shortest_distance_across_A": 1.43, "interface_dipole_eV": 1.36, "alignment": "staggered (type II), with the lower conduction edge in BaTiO₃ and the higher valence edge in BAs"}, "standard_errors": {"valence_offset_eV": 0.2, "conduction_offset_eV": 0.2, "interface_dipole_eV": 0.2}, "definitions": {"valence_offset_eV": "The film's valence edge less the substrate's.", "conduction_offset_eV": "The film's conduction edge less the substrate's.", "work_of_separation_J_per_m2": "The energy to part the interface into two relaxed slabs, with the film still strained.", "shortest_distance_across_A": "The shortest distance between an atom of the substrate and one of the film.", "interface_dipole_eV": "How far joining raises the film's levels against the substrate's, from where a common vacuum level puts them.", "standard_errors": "Rough allowances for tied endings, a field in a slab, charge in r²SCAN's bands or a semimetal's gap on the k-mesh. They aren't statistical, and leave out the method's own error."}, "search": ["the learned potential PET-MAD, with D3's dispersion, relaxed 32 placings, and has a work of separation of 1.65 J/m² for this one", "BaTiO₃ ends, before relaxing and in one cell of its face, in O, BaTiO at 1.4 Å, O₂ at 2.8 Å (the cut goes through a plane of O₂, and leaves it partly filled, with O)", "BAs ends, before relaxing and in one cell of its face, in BAs, BAs at 1.7 Å"], "other_endings": [], "bonding": "shortest distance across 1.43 Å (B–O, the film's atom first); contacts within 1.17 times their covalent radii and 0.7 Å of both atoms' shortest: B–O 4.4 per nm² at 1.43–1.44 Å, As–Ba 4.4 per nm² at 3.19–3.21 Å, B–Ba 2.2 per nm² at 3.20 Å", "structure": {"cell_A": [[0.0, 5.683, 0.0], [-7.943, 0.0, 0.0], [0.0, 0.0, 57.6]], "symbols": "O Ba Ti O O O Ba Ti O O O Ba Ti O O O Ba Ti O O O Ba Ti O O O Ba Ti O O O Ba Ti O O O Ba Ti O O O Ba Ti O O O Ba Ti O O O Ba Ti O O O Ba Ti O O O Ba Ti O O O Ba Ti O O B As B As B As B As B As B As B As B As B As B As B As B As B As B As B As B As B As B As B As B As B As B As B As B As B As B As B As B As B As B As B As B As B As B As B As B As B As B As B As B As B As B As", "substrate_atoms": 70, "positions_from_the_learned_potential_A": [[-1.99, 1.42, 7.11], [-3.97, 0.01, 8.17], [-1.98, 2.63, 8.35], [-3.98, 3.01, 8.27], [-1.99, 1.51, 9.78], [-1.99, 4.43, 9.66], [-3.97, 2.85, 11.15], [-1.98, 5.6, 11.1], [-3.97, 0.06, 11.1], [-1.99, 4.35, 12.52], [-1.99, 1.51, 12.56], [-3.97, 0.01, 13.96], [-1.99, 2.78, 13.96], [-3.97, 2.92, 13.96], [-1.99, 1.51, 15.35], [-1.99, 4.35, 15.4], [-3.97, 2.85, 16.79], [-1.99, 5.62, 16.79], [-3.97, 0.08, 16.79], [-1.99, 4.35, 18.19], [-1.99, 1.51, 18.23], [-3.97, 0.01, 19.63], [-1.99, 2.78, 19.63], [-3.97, 2.92, 19.63], [-1.98, 1.5, 21.07], [-1.98, 4.36, 21.11], [-4.0, 2.89, 22.45], [-2.06, 0.05, 22.43], [-3.94, 0.09, 22.48], [-2.02, 4.35, 23.88], [-1.99, 1.43, 23.97], [-3.93, 0.12, 25.54], [-2.03, 3.0, 25.13], [-3.9, 2.91, 25.27], [-1.73, 4.12, 26.67], [-5.96, 1.42, 7.11], [-7.94, 0.01, 8.17], [-5.95, 2.63, 8.35], [-0.0, 3.01, 8.27], [-5.96, 1.51, 9.78], [-5.96, 4.43, 9.66], [-7.94, 2.85, 11.15], [-5.95, 5.6, 11.1], [-0.0, 0.06, 11.1], [-5.96, 4.35, 12.52], [-5.96, 1.51, 12.56], [0.0, 0.01, 13.96], [-5.96, 2.78, 13.96], [0.0, 2.92, 13.96], [-5.96, 1.51, 15.35], [-5.96, 4.35, 15.4], [0.0, 2.85, 16.79], [-5.96, 5.62, 16.79], [0.0, 0.08, 16.79], [-5.96, 4.35, 18.19], [-5.96, 1.51, 18.23], [0.0, 0.01, 19.63], [-5.96, 2.78, 19.63], [0.0, 2.92, 19.63], [-5.95, 1.5, 21.05], [-5.94, 4.35, 21.14], [-0.01, 2.87, 22.4], [-5.99, 5.65, 22.48], [-7.89, 0.07, 22.5], [-5.88, 4.42, 23.99], [-5.9, 1.49, 23.95], [-0.04, 0.04, 25.24], [-6.06, 2.82, 25.2], [-7.9, 2.95, 25.06], [-6.26, 1.84, 26.77], [-7.27, 4.07, 49.91], [-6.53, 2.31, 50.49], [-4.44, 5.26, 48.59], [-6.44, 5.24, 48.55], [-7.08, 4.31, 46.82], [-6.44, 2.4, 46.85], [-7.08, 1.47, 45.13], [-6.44, 5.24, 45.13], [-7.08, 4.31, 43.42], [-6.44, 2.4, 43.42], [-7.08, 1.47, 41.71], [-6.44, 5.24, 41.71], [-7.08, 4.31, 40.0], [-6.44, 2.4, 40.0], [-4.44, 5.26, 38.29], [-6.44, 5.24, 38.29], [-7.08, 4.31, 36.58], [-6.44, 2.4, 36.58], [-7.08, 1.47, 34.87], [-6.44, 5.24, 34.87], [-7.08, 4.31, 33.16], [-6.44, 2.4, 33.16], [-7.1, 1.45, 31.46], [-6.44, 5.22, 31.45], [-7.1, 4.25, 29.76], [-6.47, 2.34, 29.74], [-6.99, 1.42, 27.93], [-6.49, 5.08, 27.97], [-1.98, 0.29, 49.91], [-1.23, 4.2, 50.49], [-7.09, 1.47, 48.59], [-1.15, 1.46, 48.55], [-1.79, 0.52, 46.82], [-1.15, 4.29, 46.85], [-1.79, 3.37, 45.13], [-1.15, 1.45, 45.13], [-1.79, 0.53, 43.42], [-1.15, 4.3, 43.42], [-1.79, 3.37, 41.71], [-1.15, 1.45, 41.71], [-1.79, 0.53, 40.0], [-1.15, 4.3, 40.0], [-7.08, 1.47, 38.29], [-1.15, 1.45, 38.29], [-1.79, 0.53, 36.58], [-1.15, 4.3, 36.58], [-1.79, 3.37, 34.87], [-1.15, 1.45, 34.87], [-1.79, 0.53, 33.16], [-1.15, 4.3, 33.16], [-1.79, 3.39, 31.42], [-1.15, 1.47, 31.43], [-1.74, 0.59, 29.66], [-1.16, 4.34, 29.68], [-1.82, 3.45, 27.93], [-1.17, 1.5, 27.85], [-4.62, 2.18, 49.91], [-3.88, 0.41, 50.49], [-1.79, 3.36, 48.59], [-3.8, 3.35, 48.55], [-4.44, 2.42, 46.82], [-3.8, 0.5, 46.85], [-4.44, 5.26, 45.13], [-3.79, 3.35, 45.13], [-4.44, 2.42, 43.42], [-3.79, 0.51, 43.42], [-4.44, 5.26, 41.71], [-3.79, 3.35, 41.71], [-4.44, 2.42, 40.0], [-3.79, 0.51, 40.0], [-1.79, 3.37, 38.29], [-3.79, 3.35, 38.29], [-4.44, 2.42, 36.58], [-3.79, 0.51, 36.58], [-4.44, 5.26, 34.87], [-3.79, 3.35, 34.87], [-4.44, 2.42, 33.16], [-3.79, 0.51, 33.16], [-4.43, 5.25, 31.48], [-3.79, 3.35, 31.49], [-4.48, 2.4, 29.84], [-3.76, 0.54, 29.78], [-4.61, 5.0, 28.48], [-3.86, 3.25, 28.14]], "relaxed_positions_A": [[-1.99, 1.42, 7.11], [-3.97, 0.01, 8.17], [-1.98, 2.63, 8.35], [-3.98, 3.01, 8.27], [-1.99, 1.51, 9.78], [-1.99, 4.43, 9.66], [-3.97, 2.85, 11.15], [-1.98, 5.6, 11.1], [-3.97, 0.06, 11.1], [-1.99, 4.35, 12.52], [-1.99, 1.51, 12.56], [-3.97, 0.01, 13.96], [-1.99, 2.78, 13.96], [-3.97, 2.92, 13.96], [-1.99, 1.51, 15.35], [-1.99, 4.35, 15.4], [-3.97, 2.85, 16.79], [-1.99, 5.62, 16.79], [-3.97, 0.08, 16.79], [-1.99, 4.35, 18.19], [-1.99, 1.51, 18.23], [-3.97, 0.01, 19.63], [-1.99, 2.78, 19.63], [-3.97, 2.92, 19.63], [-1.99, 1.49, 21.06], [-1.98, 4.35, 21.09], [-4.0, 2.89, 22.45], [-2.04, 0.05, 22.42], [-3.95, 0.08, 22.47], [-2.03, 4.35, 23.88], [-2.0, 1.43, 23.97], [-3.94, 0.11, 25.51], [-2.01, 3.01, 25.12], [-3.94, 2.92, 25.23], [-1.74, 4.08, 26.68], [-5.96, 1.42, 7.11], [-7.94, 0.01, 8.17], [-5.95, 2.63, 8.35], [-0.0, 3.01, 8.27], [-5.96, 1.51, 9.78], [-5.96, 4.43, 9.66], [-7.94, 2.85, 11.15], [-5.95, 5.6, 11.1], [-0.0, 0.06, 11.1], [-5.96, 4.35, 12.52], [-5.96, 1.51, 12.56], [0.0, 0.01, 13.96], [-5.96, 2.78, 13.96], [0.0, 2.92, 13.96], [-5.96, 1.51, 15.35], [-5.96, 4.35, 15.4], [0.0, 2.85, 16.79], [-5.96, 5.62, 16.79], [0.0, 0.08, 16.79], [-5.96, 4.35, 18.19], [-5.96, 1.51, 18.23], [0.0, 0.01, 19.63], [-5.96, 2.78, 19.63], [0.0, 2.92, 19.63], [-5.96, 1.5, 21.04], [-5.95, 4.34, 21.11], [-0.01, 2.88, 22.4], [-5.98, 5.66, 22.47], [-7.92, 0.07, 22.49], [-5.91, 4.4, 23.97], [-5.91, 1.48, 23.92], [-0.05, 0.04, 25.25], [-6.04, 2.81, 25.18], [-7.93, 2.93, 25.05], [-6.27, 1.85, 26.76], [-7.24, 4.04, 49.96], [-6.49, 2.28, 50.53], [-4.4, 5.22, 48.63], [-6.41, 5.21, 48.59], [-7.05, 4.28, 46.87], [-6.41, 2.37, 46.89], [-7.05, 1.44, 45.18], [-6.41, 5.21, 45.18], [-7.05, 4.28, 43.47], [-6.41, 2.37, 43.47], [-7.05, 1.44, 41.75], [-6.41, 5.21, 41.75], [-7.05, 4.28, 40.04], [-6.41, 2.37, 40.04], [-4.4, 5.23, 38.33], [-6.41, 5.21, 38.33], [-7.05, 4.28, 36.62], [-6.41, 2.37, 36.62], [-7.05, 1.44, 34.91], [-6.41, 5.21, 34.91], [-7.05, 4.28, 33.2], [-6.41, 2.37, 33.2], [-7.07, 1.42, 31.48], [-6.41, 5.2, 31.48], [-7.06, 4.23, 29.78], [-6.44, 2.31, 29.76], [-6.97, 1.4, 27.92], [-6.45, 5.06, 27.97], [-1.94, 0.25, 49.96], [-1.2, 4.17, 50.53], [-7.05, 1.44, 48.63], [-1.11, 1.42, 48.59], [-1.75, 0.49, 46.87], [-1.12, 4.26, 46.89], [-1.75, 3.34, 45.18], [-1.11, 1.42, 45.18], [-1.75, 0.49, 43.47], [-1.11, 4.26, 43.47], [-1.75, 3.34, 41.75], [-1.11, 1.42, 41.75], [-1.75, 0.49, 40.04], [-1.11, 4.26, 40.04], [-7.05, 1.44, 38.33], [-1.11, 1.42, 38.33], [-1.75, 0.49, 36.62], [-1.11, 4.26, 36.62], [-1.75, 3.34, 34.91], [-1.11, 1.42, 34.91], [-1.75, 0.49, 33.2], [-1.11, 4.26, 33.2], [-1.75, 3.36, 31.46], [-1.12, 1.44, 31.47], [-1.72, 0.56, 29.7], [-1.12, 4.31, 29.71], [-1.83, 3.43, 27.96], [-1.15, 1.48, 27.89], [-4.59, 2.15, 49.96], [-3.85, 0.38, 50.53], [-1.76, 3.33, 48.63], [-3.76, 3.32, 48.59], [-4.4, 2.39, 46.87], [-3.76, 0.47, 46.89], [-4.4, 5.23, 45.18], [-3.76, 3.32, 45.18], [-4.4, 2.39, 43.47], [-3.76, 0.47, 43.47], [-4.4, 5.23, 41.75], [-3.76, 3.32, 41.75], [-4.4, 2.39, 40.04], [-3.76, 0.47, 40.04], [-1.75, 3.34, 38.33], [-3.76, 3.32, 38.33], [-4.4, 2.39, 36.62], [-3.76, 0.47, 36.62], [-4.4, 5.23, 34.91], [-3.76, 3.32, 34.91], [-4.4, 2.39, 33.2], [-3.76, 0.47, 33.2], [-4.41, 5.22, 31.53], [-3.76, 3.32, 31.53], [-4.46, 2.36, 29.89], [-3.73, 0.5, 29.83], [-4.58, 4.96, 28.53], [-3.84, 3.19, 28.15]], "largest_force_eV_per_A": 0.029}, "notes_on_the_results": {"warnings": ["The slab of BaTiO₃ carries a field, by which its levels are put 0.12 eV lower at the interface than in its middle. The values are less sure for that.", "BaTiO₃'s bare levels, and so the dipole, are those of its partly filled plane, and may be far from a real surface's. So may the line-up, where the crystals hardly bond.", "Alone, the slab of BAs has states deep in its gap, as a face that isn't fully reconstructed does. Its bare levels, the dipole and the work may therefore be far from a real surface's, and so may the line-up where the crystals hardly bond.", "In r²SCAN's narrower gaps the two crystals' bands overlap, so charge that passes between them may make the offsets too small.", "The joined cell has rearranged, moving an atom of O in BaTiO₃ by 2.6 Å, and another search could end elsewhere."]}, "run_times": ["structure search with the learned potential PET-MAD and D3 (154 atoms): 291 s on 16 vCPUs (Intel Xeon).", "r²SCAN+rVV10 potentials and edges of a bulk crystal in our DFT code, 2 runs (2 to 5 atoms): 4 to 17 s each on 16 vCPUs (AMD EPYC, Intel Xeon).", "HSE06 band edges of a bulk crystal in our DFT code, 2 runs (2 to 5 atoms): 8 to 19 s each on 16 vCPUs (Intel Xeon).", "r²SCAN+rVV10 relaxation of a slab in our DFT code, 3 runs (70 to 154 atoms): 74 to 466 s each on 16 vCPUs (AMD EPYC).", "r²SCAN+rVV10 single point of a slab in our DFT code, 3 runs (70 to 154 atoms): 55 to 280 s each on 16 vCPUs (AMD EPYC)."]}